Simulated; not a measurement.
{"material": "P4₂/mnm GeO₂(100) on P2₁/c ZrO₂(110)", "family": "junctions of semiconductors and insulators", "design": {"substrate": "ZrO2", "film": "GeO2", "fit": 1}, "method": "One abrupt interface between two stoichiometric slabs in vacuum, at 0 K, with the film strained to the substrate. Indices are on the axes of each space group's standard setting. Each crystal was relaxed beforehand in r²SCAN+rVV10 in VASP. The learned potential PET-MAD ranked its faces and endings, and with D3 chose the arrangement, and but for magnetic metals and some other magnets set the film's thinning and inner displacements and each slab's far face, which DFT holds as they are. r²SCAN+rVV10 in our DFT code (PAW, 480 eV, dipole correction) relaxed up to 6 Å on each side of the interface, and the same atoms of each slab alone, for up to three pairs of endings. The values are those of the pair with the highest work of separation less the cost of its two cuts, which is the potential's less what the bare slabs gain in DFT. Band edges are those of the unstrained bulk crystals in HSE06, plus any spin–orbit shift from r²SCAN in VASP, lined up by the atoms' potentials in each slab's middle, and followed to the interface along any field there.", "check_against_measurements": {"summary": "The valence offsets were compared with published measurements on 103 pairs, whatever face was measured, and the conduction offsets on 40, many of them derived from measured gaps. They were 0.91 and 0.93 eV off (root mean square). Half of the valence offsets were within 0.38 eV, but 19 missed by over 1 eV, and the worst by 3.9 eV. Sorted afterwards, those with a face that is said to be made neutral by a partly filled plane, or with a warning of a field, did no better than predicting no change, and those with a gap of over 6 eV were about 1.2 eV off. The work and the dipole are unchecked. About a fifth of the library was added after this comparison: most of its magnets, ordered alloys and semimetals, every crystal of over 24 atoms, and those with Pr, Nd or a noble gas.", "properties": {"valence offset": {"bar": "missed, with a mean error in a change of 0.92 eV, against a bar of 0.35 and 1.76 for predicting no change", "least_change_taken_as_resolved": "0.95 eV"}, "conduction offset": {"bar": "missed, with a mean error in a change of 0.70 eV, against a bar of 0.35 and 1.42 for predicting no change", "least_change_taken_as_resolved": "0.95 eV"}}}, "warnings": ["Nothing tests how far the two crystals would react in time, or whether this interface could be grown. Other faces, endings or oxygen contents can give very different values."], "substrate": {"formula": "ZrO2", "space_group": "P2_1/c", "lattice_lengths_A": [5.141, 5.22, 5.318], "face": "(110)", "cells_in_the_ending": 1, "outer_planes_before_relaxing": "ZrO₃, Zr at 0.5 Å, O at 0.8 Å, O at 1.5 Å", "on_the_relaxed_bare_face": "each element's outermost atom lies at a depth of 0.0 Å for O and 0.4 Å for Zr", "hse06_gap_eV": 5.2, "r2scan_rvv10_gap_without_spin_orbit_coupling_eV": 4.13, "spin_orbit_coupling_included": true, "bare_ionisation_energy_eV": 6.92, "bare_electron_affinity_eV": 1.71}, "film": {"formula": "GeO2", "space_group": "P4_2/mnm", "lattice_lengths_A": [4.4, 4.4, 2.875], "face": "(100)", "cells_in_the_ending": 1, "outer_planes_before_relaxing": "O, Ge at 0.9 Å, O at 1.7 Å, O at 2.2 Å", "on_the_relaxed_bare_face": "each element's outermost atom lies at a depth of 0.0 Å for O and 1.0 Å for Ge", "note": "The lattice lengths are the unstrained crystal's, and the bare levels the strained film's.", "hse06_gap_eV": 3.75, "r2scan_rvv10_gap_without_spin_orbit_coupling_eV": 2.51, "spin_orbit_coupling_included": true, "bare_ionisation_energy_eV": 9.64, "bare_electron_affinity_eV": 5.89}, "fit": "3 cells of GeO₂(100) on 1 of ZrO₂(110), with [01-1] along [001], in 38.7 Å² and 132 atoms; the film is strained by +3.0% and −1.0% in the plane and −1.1% along its normal", "values": {"valence_offset_eV": -0.74, "conduction_offset_eV": -2.19, "work_of_separation_J_per_m2": 0.87, "shortest_distance_across_A": 1.81, "interface_dipole_eV": 1.99, "alignment": "staggered (type II), with the lower conduction edge in GeO₂ and the higher valence edge in ZrO₂"}, "standard_errors": {}, "definitions": {"valence_offset_eV": "The film's valence edge less the substrate's.", "conduction_offset_eV": "The film's conduction edge less the substrate's.", "work_of_separation_J_per_m2": "The energy to part the interface into two relaxed slabs, with the film still strained.", "shortest_distance_across_A": "The shortest distance between an atom of the substrate and one of the film.", "interface_dipole_eV": "How far joining raises the film's levels against the substrate's, from where a common vacuum level puts them."}, "search": ["the learned potential PET-MAD, with D3's dispersion, relaxed 32 placings, and has a work of separation of 0.73 J/m² for this one", "ZrO₂ ends, before relaxing and in one cell of its face, in ZrO₃, Zr at 0.5 Å, O at 0.8 Å, O at 1.5 Å", "GeO₂ ends, before relaxing and in one cell of its face, in O, Ge at 0.9 Å, O at 1.7 Å, O at 2.2 Å"], "other_endings": [], "bonding": "shortest distance across 1.81 Å (Ge–O, the film's atom first); contacts within 1.17 times their covalent radii and 0.7 Å of both atoms' shortest: Ge–O 2.6 per nm² at 1.81 Å, O–Zr 5.2 per nm² at 2.18–2.36 Å", "structure": {"cell_A": [[5.318, 0.0, 0.0], [-0.831, 7.28, 0.0], [0.0, 0.0, 50.4]], "symbols": "O O O Zr Zr O O Zr Zr O O O O O O Zr Zr O O Zr Zr O O O O O O Zr Zr O O Zr Zr O O O O O O Zr Zr O O Zr Zr O O O O O O Zr Zr O O Zr Zr O O O O Ge O O Ge O O Ge O O Ge O O Ge O O Ge O O Ge O O Ge O O Ge O O Ge O O Ge O O Ge O O Ge O O Ge O O Ge O O Ge O O Ge O O Ge O O Ge O O Ge O O Ge O O Ge O O Ge O O Ge O", "substrate_atoms": 60, "positions_from_the_learned_potential_A": [[2.78, 4.17, 7.36], [0.26, 4.27, 7.42], [3.08, 7.17, 7.49], [1.43, 2.59, 7.74], [1.54, 5.93, 7.86], [1.3, 0.49, 7.7], [-0.24, 2.27, 8.86], [4.1, 4.09, 8.99], [4.94, 0.22, 9.14], [2.44, 2.71, 9.39], [0.06, 5.82, 9.45], [2.69, 5.72, 9.57], [3.74, 0.65, 10.92], [1.09, 0.74, 11.0], [4.1, 3.64, 11.09], [1.44, 6.25, 11.23], [2.37, 2.4, 11.43], [1.44, 4.22, 11.67], [-0.31, 5.97, 12.4], [4.96, 0.51, 12.71], [-0.3, 3.96, 12.9], [2.35, 6.59, 13.01], [0.93, 2.19, 13.12], [3.59, 2.24, 13.17], [3.73, 4.42, 14.56], [1.07, 4.47, 14.62], [4.96, 0.07, 14.73], [2.3, 2.69, 14.83], [2.35, 6.15, 15.02], [2.3, 0.69, 15.33], [0.53, 2.43, 16.04], [-0.36, 4.26, 16.35], [0.53, 0.43, 16.54], [3.18, 3.06, 16.65], [0.93, 5.93, 16.76], [3.59, 5.98, 16.81], [4.56, 0.88, 18.2], [1.9, 0.94, 18.26], [-0.36, 3.81, 18.36], [2.3, 6.44, 18.47], [3.19, 2.61, 18.66], [2.3, 4.44, 18.97], [0.53, 6.18, 19.66], [0.46, 0.72, 19.96], [0.55, 4.15, 20.18], [3.18, 6.79, 20.28], [1.75, 2.38, 20.36], [4.41, 2.48, 20.44], [4.62, 4.66, 21.81], [1.94, 4.6, 21.87], [0.42, 0.36, 21.96], [3.19, 2.92, 22.24], [3.2, 6.32, 22.38], [3.13, 0.9, 22.62], [1.4, 2.62, 23.45], [0.45, 4.47, 23.58], [1.35, 0.55, 23.67], [4.05, 3.43, 23.97], [1.67, 6.12, 23.82], [4.51, 6.24, 24.03], [0.29, 6.44, 43.04], [2.29, 0.11, 42.05], [1.61, 5.59, 41.26], [1.2, 0.79, 40.73], [5.0, 0.06, 39.88], [2.72, 6.57, 39.01], [0.06, 6.57, 38.59], [2.35, 0.06, 37.71], [1.47, 5.68, 36.82], [1.14, 0.83, 36.42], [5.0, 0.06, 35.53], [2.72, 6.57, 34.64], [0.06, 6.57, 34.24], [2.35, 0.06, 33.35], [1.47, 5.68, 32.47], [1.14, 0.83, 32.06], [5.0, 0.06, 31.18], [2.73, 6.57, 30.27], [0.05, 6.56, 29.86], [2.36, 0.06, 29.03], [1.53, 5.63, 28.17], [1.25, 0.76, 27.71], [4.99, 0.05, 26.88], [2.77, 6.59, 26.02], [2.61, 1.59, 43.04], [3.78, 2.54, 42.05], [3.93, 0.74, 41.26], [2.7, 3.22, 40.73], [1.18, 2.48, 39.88], [5.05, 1.72, 39.01], [2.39, 1.72, 38.59], [3.84, 2.48, 37.71], [3.8, 0.83, 36.82], [2.63, 3.26, 36.42], [1.18, 2.48, 35.53], [5.05, 1.71, 34.64], [2.39, 1.71, 34.24], [3.84, 2.48, 33.35], [3.8, 0.83, 32.47], [2.63, 3.26, 32.06], [1.18, 2.48, 31.18], [5.06, 1.72, 30.27], [2.4, 1.73, 29.85], [3.86, 2.48, 29.0], [3.87, 0.83, 28.13], [2.77, 3.18, 27.52], [1.16, 2.52, 26.83], [0.25, 1.38, 25.7], [4.11, 4.02, 43.04], [-0.04, 4.96, 42.05], [0.11, 3.17, 41.26], [4.19, 5.64, 40.73], [2.68, 4.91, 39.88], [1.22, 4.14, 39.01], [3.88, 4.14, 38.59], [0.02, 4.91, 37.71], [-0.03, 3.26, 36.82], [4.13, 5.68, 36.42], [2.68, 4.91, 35.53], [1.22, 4.14, 34.64], [3.88, 4.14, 34.24], [0.02, 4.91, 33.35], [-0.03, 3.26, 32.47], [4.13, 5.68, 32.06], [2.68, 4.91, 31.18], [1.22, 4.13, 30.27], [3.87, 4.15, 29.81], [0.03, 4.9, 29.0], [0.02, 3.2, 28.09], [4.3, 5.56, 27.55], [2.58, 5.0, 26.8], [1.31, 4.08, 25.85]], "relaxed_positions_A": [[2.78, 4.17, 7.36], [0.26, 4.27, 7.42], [3.08, 7.17, 7.49], [1.43, 2.59, 7.74], [1.54, 5.93, 7.86], [1.3, 0.49, 7.7], [-0.24, 2.27, 8.86], [4.1, 4.09, 8.99], [4.94, 0.22, 9.14], [2.44, 2.71, 9.39], [0.06, 5.82, 9.45], [2.69, 5.72, 9.57], [3.74, 0.65, 10.92], [1.09, 0.74, 11.0], [4.1, 3.64, 11.09], [1.44, 6.25, 11.23], [2.37, 2.4, 11.43], [1.44, 4.22, 11.67], [-0.31, 5.97, 12.4], [4.96, 0.51, 12.71], [-0.3, 3.96, 12.9], [2.35, 6.59, 13.01], [0.93, 2.19, 13.12], [3.59, 2.24, 13.17], [3.73, 4.42, 14.56], [1.07, 4.47, 14.62], [4.96, 0.07, 14.73], [2.3, 2.69, 14.83], [2.35, 6.15, 15.02], [2.3, 0.69, 15.33], [0.53, 2.43, 16.04], [-0.36, 4.26, 16.35], [0.53, 0.43, 16.54], [3.18, 3.06, 16.65], [0.93, 5.93, 16.76], [3.59, 5.98, 16.81], [4.56, 0.88, 18.2], [1.9, 0.94, 18.26], [-0.36, 3.81, 18.36], [2.3, 6.44, 18.47], [3.19, 2.61, 18.66], [2.3, 4.44, 18.97], [0.49, 6.19, 19.67], [0.49, 0.75, 19.98], [0.56, 4.16, 20.2], [3.1, 6.9, 20.31], [1.78, 2.33, 20.38], [4.44, 2.49, 20.49], [4.67, 4.74, 21.88], [2.04, 4.58, 21.69], [0.46, 0.24, 22.06], [3.23, 2.97, 22.22], [3.16, 6.31, 22.21], [3.28, 0.98, 22.8], [1.36, 2.65, 23.3], [0.46, 4.42, 23.73], [1.44, 0.6, 23.72], [3.92, 3.69, 23.99], [1.63, 6.09, 23.53], [4.93, 6.34, 24.8], [0.14, 6.3, 42.82], [2.14, -0.03, 41.84], [1.46, 5.45, 41.05], [1.05, 0.65, 40.52], [4.86, -0.09, 39.67], [2.57, 6.42, 38.8], [-0.09, 6.42, 38.37], [2.2, -0.09, 37.49], [1.32, 5.54, 36.61], [0.99, 0.68, 36.2], [4.86, -0.09, 35.32], [2.57, 6.42, 34.43], [-0.09, 6.42, 34.03], [2.2, -0.09, 33.14], [1.32, 5.54, 32.25], [0.99, 0.68, 31.85], [4.86, -0.09, 30.96], [2.57, 6.43, 30.09], [-0.1, 6.45, 29.65], [2.24, -0.07, 28.76], [1.37, 5.49, 28.0], [1.1, 0.59, 27.41], [5.03, -0.22, 26.3], [2.54, 6.48, 25.86], [2.47, 1.45, 42.82], [3.64, 2.39, 41.84], [3.79, 0.59, 41.05], [2.55, 3.07, 40.52], [1.04, 2.34, 39.67], [4.9, 1.57, 38.8], [2.24, 1.57, 38.37], [3.69, 2.34, 37.49], [3.65, 0.68, 36.61], [2.49, 3.11, 36.2], [1.04, 2.34, 35.32], [4.9, 1.57, 34.43], [2.24, 1.57, 34.03], [3.69, 2.34, 33.14], [3.65, 0.68, 32.25], [2.49, 3.11, 31.85], [1.04, 2.34, 30.96], [4.89, 1.58, 30.11], [2.21, 1.6, 29.64], [3.71, 2.29, 28.78], [3.73, 0.68, 27.93], [2.62, 3.05, 27.37], [1.01, 2.39, 26.73], [0.11, 1.48, 25.46], [3.96, 3.87, 42.82], [-0.19, 4.82, 41.84], [-0.04, 3.02, 41.05], [4.04, 5.5, 40.52], [2.53, 4.76, 39.67], [1.08, 4.0, 38.8], [3.74, 4.0, 38.37], [-0.13, 4.76, 37.49], [-0.17, 3.11, 36.61], [3.98, 5.54, 36.2], [2.53, 4.76, 35.32], [1.08, 3.99, 34.43], [3.74, 3.99, 34.03], [-0.13, 4.76, 33.14], [-0.17, 3.11, 32.25], [3.98, 5.54, 31.85], [2.53, 4.76, 30.96], [1.06, 4.0, 30.1], [3.71, 3.99, 29.63], [-0.15, 4.78, 28.82], [-0.12, 3.07, 27.94], [4.14, 5.4, 27.35], [2.46, 4.9, 26.69], [1.2, 3.98, 25.73]], "largest_force_eV_per_A": 0.06}, "run_times": ["structure search with the learned potential PET-MAD and D3 (132 atoms): 301 s on 16 vCPUs (AMD EPYC).", "r²SCAN+rVV10 potentials and edges of a bulk crystal in our DFT code, 2 runs (6 to 12 atoms): 4 to 6 s each on 16 vCPUs (AMD EPYC).", "HSE06 band edges of a bulk crystal in our DFT code, 2 runs (6 to 12 atoms): 5 to 7 s each on 16 vCPUs (AMD EPYC).", "r²SCAN+rVV10 relaxation of a slab in our DFT code, 4 runs (60 to 132 atoms): 32 to 711 s each on 16 vCPUs (AMD EPYC).", "r²SCAN+rVV10 single point of a slab in our DFT code, 3 runs (60 to 132 atoms): 27 to 112 s each on 16 vCPUs (AMD EPYC)."]}